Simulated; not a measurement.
{"property": "segregation of a dopant, solute or vacancy to a planar fault", "host": "Pt", "host_structure": "fcc", "fault": "top of the slip by 1/6[1 1 -2] on (1 1 1)", "guest": "Os on a site of Pt", "series": ["Guests on sites of Pt at the top of the slip by 1/6[1 1 -2] on (1 1 1) in fcc Pt"], "definition": "A segregation energy is that of the cell with the guest at a site, less that with it at the reference, 10.3 Å from the fault's middle. A negative one means that the fault binds the guest. The crystal has slipped by 0.88 of the vector, where its energy is highest, so a negative one lowers the barrier to slip.", "method": "r²SCAN, with plane waves and PAW, in a fixed periodic cell of 120 sites, in which the faults lie 23 Å apart and the guest 9.7 Å from its images. The learned potential PET-MAD, which knows no charge, relaxed 15 starts, with the guest or its neighbours pushed off each site. r²SCAN relaxed every atom, from each ideal site, keeping each start's symmetry, with each atomic plane's centre held sideways. The plane waves faded out smoothly about a cutoff of 570 eV, with Gaussian smearing of 0.2 eV, and energies are taken to zero width. It was relaxed on 4×4×1 k-points, and its energy is on 7×7×2. The DFT code's search for lower electronic states ran on each final structure, on the coarser mesh, and included magnetic ones. PBEsol and RPBE repeated the main sites as single points on r²SCAN's structures, at 330 and 330 eV. The structures were scaled by 0.994 for PBEsol and 1.013 for RPBE, which brings the pure host to that functional's own volume. There is no spin–orbit coupling, and no vibration or temperature. Neighbours are listed out to 3.40 Å, or to 1.22 times the nearest one's distance if that is more.", "known_errors": "These segregation energies haven't been checked against measurements. Wider or longer cells, or denser k-meshes, moved the energies of ten substitutional solutes in nonmagnetic elemental metals by 0.005 eV (5%) on average, and at most by 0.02. Larger cells weren't tried in compounds. A search with three times the starts and no symmetry changed one of 13 cases drawn at random, none of them an interstitial, by over 0.01 eV. That was Ni in TiN, by 0.06, which can leave its site in several directions. A metal's expansion is an estimate, corrected by the finer mesh's stress and a guessed stiffness, and can differ by 0.05 Å from its relaxed structure's.", "segregation_energy_on_the_site_nearest_the_fault's_middle_eV": {"r2SCAN": 0.029, "PBEsol": 0.015, "RPBE": 0.023}, "agreement": "The methods agree on the sign. They span 0.014, or 63% of their mean size.", "lowest_site_near_the_fault": {"height_ang": -5.74, "segregation_energy_eV": {"r2SCAN": -0.035, "PBEsol": -0.038, "RPBE": -0.034}}, "sites": [{"height_ang": -1.17, "segregation_energy_eV": {"r2SCAN": 0.029, "PBEsol": 0.015, "RPBE": 0.023}, "r2SCAN": {"without_the_guest": {"neighbours_ang": "8 Pt at 2.787, 3 Pt at 2.806, 1 Pt at 2.950", "bader_charge_e": -0.01}, "neighbours_ang": "3 Pt at 2.736, 2 Pt at 2.742, 4 Pt at 2.755, 2 Pt at 2.771, 1 Pt at 2.899", "move_off_the_site_ang": 0.03, "bader_charge_e": 0.52, "segregation_on_the_coarser_mesh_eV": 0.04}}, {"height_ang": -3.47, "segregation_energy_eV": {"r2SCAN": 0.013, "PBEsol": 0.001, "RPBE": 0.006}, "r2SCAN": {"without_the_guest": {"neighbours_ang": "3 Pt at 2.782, 6 Pt at 2.787, 3 Pt at 2.806", "bader_charge_e": 0.01}, "neighbours_ang": "3 Pt at 2.741, 6 Pt at 2.754, 3 Pt at 2.757", "move_off_the_site_ang": 0.01, "bader_charge_e": 0.53, "segregation_on_the_coarser_mesh_eV": 0.014}}, {"height_ang": -5.74, "segregation_energy_eV": {"r2SCAN": -0.035, "PBEsol": -0.038, "RPBE": -0.034}, "r2SCAN": {"without_the_guest": {"neighbours_ang": "6 Pt at 2.784, 6 Pt at 2.787", "bader_charge_e": 0.0}, "neighbours_ang": "3 Pt at 2.734, 3 Pt at 2.745, 6 Pt at 2.753", "move_off_the_site_ang": 0.01, "bader_charge_e": 0.54, "segregation_on_the_coarser_mesh_eV": -0.043}}, {"height_ang": -8.01, "segregation_energy_eV": {"r2SCAN": -0.01}, "r2SCAN": {"without_the_guest": {"neighbours_ang": "12 Pt at 2.786", "bader_charge_e": 0.0}, "neighbours_ang": "6 Pt at 2.740, 6 Pt at 2.754", "move_off_the_site_ang": 0.0, "bader_charge_e": 0.53, "segregation_on_the_coarser_mesh_eV": -0.016}}, {"height_ang": -10.29, "role": "the reference", "stands_at_eV": 0.0, "r2SCAN": {"without_the_guest": {"neighbours_ang": "12 Pt at 2.787", "bader_charge_e": 0.0}, "neighbours_ang": "6 Pt at 2.742, 6 Pt at 2.754", "move_off_the_site_ang": 0.0, "bader_charge_e": 0.53}}], "change_in_the_fault's_energy_for_each_percent_of_those_sites_mJ_per_m2": {"about": "It's an estimate for dilute guests spread at random, with no segregation. One part sums the energies on the 6 atomic planes of Pt nearest the fault, and is uncertain by about 1.4, from the reference alone. The other is from the fault's own stress, as each per cent changes the lattice by −0.031%, taken as alike along all axes.", "r2SCAN": -1.1, "its_parts": {"from_the_sites": 0.3, "from_the_lattice": -1.4}}, "relaxation_volume_at_the_reference_from_the_cell's_pressure_r2SCAN_ang3": -1.4, "clean_fault_r2SCAN": {"energy_mJ_per_m2": 338, "expansion_along_the_normal_ang": 0.09, "volume_for_each_site_ang3": 15.37}, "perfect_crystal_r2SCAN": {"space_group": "Fm-3m (225)", "unstrained_cell_to_which_the_indices_refer": {"a_ang": 3.942, "b_ang": 3.942, "c_ang": 3.942, "alpha": 90.0, "beta": 90.0, "gamma": 90.0}, "bulk_modulus_at_fixed_shape_and_sites_GPa": 271}, "structures_r2SCAN": {"about": "The atoms are those nearest the guest, in Å from it, with z along the fault's normal.", "cell_ang": [[8.361, -4.827, 0.0], [0.0, 9.655, 0.0], [-0.167, 1.513, 22.847]], "at_a_height_of_-1.17_ang": ["Os 0.000 0.000 0.000", "Pt -1.353 -0.781 -2.244", "Pt -1.348 -2.382 0.001", "Pt -2.737 0.022 0.002", "Pt 1.237 -0.872 2.285", "Pt -0.135 1.508 2.287", "Pt 0.026 1.598 -2.242", "Pt 1.397 -0.776 -2.244", "Pt -1.357 2.399 0.001", "Pt 1.400 -2.375 -0.002", "Pt 1.401 2.389 0.017", "Pt 2.771 0.018 0.016", "Pt -1.520 -0.879 2.307", "Pt 2.662 1.537 2.353", "Pt -2.787 1.635 -2.300", "Pt 0.023 -3.232 -2.301", "Pt 2.832 1.635 -2.293", "Pt -0.152 -3.317 2.341", "Pt -2.949 1.526 2.343", "Pt -0.142 -0.083 4.628", "Pt 4.036 -0.889 2.340", "Pt 1.249 3.941 2.340", "Pt -4.151 -2.398 0.005", "Pt -4.150 -0.781 -2.292", "Pt -2.751 -3.205 -2.293", "Pt -1.374 0.818 -4.541", "Pt 0.023 -1.601 -4.543", "Pt -4.159 2.436 0.003", "Pt 0.031 -4.821 0.001", "Pt -1.545 3.928 2.334"], "at_the_reference": ["Os 0.000 0.000 0.000", "Pt 1.372 0.790 2.237", "Pt 0.000 1.583 -2.237", "Pt -1.372 0.790 2.237", "Pt 0.000 -1.588 2.235", "Pt 1.372 -0.794 -2.239", "Pt -1.373 -0.794 -2.238", "Pt 1.377 2.384 0.001", "Pt -1.377 2.383 0.001", "Pt 2.754 -0.002 0.000", "Pt -2.754 -0.002 0.000", "Pt 1.377 -2.387 -0.001", "Pt -1.377 -2.387 -0.001", "Pt 2.809 1.621 -2.282", "Pt -2.809 1.620 -2.282", "Pt 0.000 3.243 2.282", "Pt 2.809 -1.624 2.282", "Pt -2.810 -1.624 2.282", "Pt 0.000 -3.247 -2.282", "Pt 1.397 -0.808 4.529", "Pt 0.000 1.612 4.531", "Pt -1.397 -0.808 4.530", "Pt 2.769 3.213 2.270", "Pt -1.399 4.004 -2.271", "Pt -2.770 3.213 2.270", "Pt 1.397 0.805 -4.534", "Pt -4.169 0.790 2.270", "Pt -1.397 0.805 -4.534", "Pt 4.169 -0.793 -2.270", "Pt 0.000 -1.616 -4.535"]}, "run_times": ["r²SCAN relaxation of the perfect crystal, in the DFT code (1 atoms): 16 s on 8 vCPUs (AMD EPYC).", "r²SCAN single points of the perfect crystal, in the DFT code (10 atoms): 279 s on 8 vCPUs (AMD EPYC).", "r²SCAN relaxations and single points along a slip, in the DFT code, 2 runs (10 atoms): 552 to 7,448 s each on 16 vCPUs (Intel Xeon, Intel Xeon 6975P-C).", "a search of a guest's sites and forms on the learned potential PET-MAD (120 atoms): 46 s on 16 vCPUs (Intel Xeon).", "r²SCAN runs of the wide cell without a guest, in the DFT code, 2 runs (120 atoms): 381 to 2,115 s each on 16 vCPUs (Intel Xeon 6975P-C).", "r²SCAN relaxation and single point of a guest at one site, in the DFT code, 5 runs (120 atoms): 1,911 to 8,015 s each on 32 vCPUs (AMD EPYC, Intel Xeon).", "PBEsol search for the perfect crystal's volume, in the DFT code (1 atoms): 5 s on 8 vCPUs (AMD EPYC).", "PBEsol single points on r²SCAN's structures, in the DFT code, 4 runs (120 atoms): 892 to 1,923 s each on 16 vCPUs (AMD EPYC, Intel Xeon).", "RPBE search for the perfect crystal's volume, in the DFT code (1 atoms): 5 s on 8 vCPUs (AMD EPYC).", "RPBE single points on r²SCAN's structures, in the DFT code, 4 runs (120 atoms): 1,416 to 2,756 s each on 16 vCPUs (Intel Xeon)."]}